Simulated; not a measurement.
{"formula": "Ba2SnOF6", "space_group": "Cc", "property": "phonon spectrum", "method": {"name": "harmonic phonons by finite displacements in r²SCAN", "program": "The DFT code for the forces and phonopy 4.13 for the interpolation, with our own scripts for the force constants and sums", "known_error": "In our tests of r²SCAN on insulators without moments, the highest optical frequency at Γ, without any longitudinal shift, was typically 1.3% from the measured one (91 crystals) and the entropy at 298 K 1.2% (62), with nine in ten within about 6 and 4%, but one soft polar mode was 30% too low."}, "notes": ["The force constants are from frozen waves at 6 distinct wavevectors, on a superlattice that is at least 14 Å across.", "The LO–TO splitting is from Born charges and ε∞ found by perturbation theory with r²SCAN.", "The optical frequencies at Γ are without the shift of the longitudinal modes.", "The sums over the modes are given whether or not the crystal survives to each temperature, and leave out anharmonicity and thermal expansion.", "An instability between the calculated wavevectors could be missed, as could a weak one to a uniform strain.", "The Debye temperature is that of a Debye spectrum with the same mean frequency, and can lie far from the usual one, which rests on the sound waves.", "The dispersion's lines are in the reciprocal axes of the conventional cell, and run from Γ up to the wave that doubles the primitive cell. A point with * is interpolated, which is least sure for the lowest branches, and can make a real mode imaginary. At ζ = 0 the longitudinal modes have their shift for that direction.", "Wavevectors q are in the reciprocal axes of the conventional cell.", "The values leave out spin–orbit coupling.", "The remaining notes are on the crystal's structure and ground state.", "The gap of a halide in r²SCAN is typically 25 to 35% too narrow, by our tests."], "structure": {"cell": {"a": 11.584, "b": 9.526, "c": 7.206, "beta": 126.39}, "sites": [["Ba", "4a", 0, 0.1172, 0], ["Ba", "4a", 0.2077, 0.3252, 0.6569], ["Sn", "4a", 0.3835, 0.0018, 0.5587], ["O", "4a", 0.3818, 0.0805, 0.8071], ["F", "4a", 0.0113, 0.1416, 0.379], ["F", "4a", 0.0715, 0.4003, 0.1879], ["F", "4a", 0.1883, 0.0905, 0.8976], ["F", "4a", 0.2838, 0.1834, 0.3826], ["F", "4a", 0.3218, 0.4603, 0.0492], ["F", "4a", 0.4918, 0.1723, 0.2355]], "relaxed_in": "r²SCAN", "starting_structure": "a guess, made by putting other elements into another crystal's structure, and relaxing or resizing it with learned potentials"}, "values": {"has_imaginary_modes": false, "highest_frequency_cm-1": 831, "optical_frequencies_at_gamma_cm-1": [58, 71, 76, 83, 86, 86, 92, 93, 95, 100, 105, 117, 118, 125, 125, 132, 142, 147, 151, 153, 154, 167, 171, 177, 186, 191, 193, 195, 198, 201, 207, 210, 213, 216, 220, 234, 241, 242, 253, 275, 295, 306, 312, 319, 343, 405, 407, 426, 442, 468, 469, 488, 488, 493, 513, 793, 799], "highest_longitudinal_frequency_at_gamma_cm-1": 831, "frequencies_at_zone_boundary_cm-1": {"q = (1/2, 1/2, 0)": [32, 49, 53, 60, 68, 77, 82, 83, 89, 94, 97, 100, 103, 106, 109, 113, 121, 124, 131, 138, 146, 153, 158, 159, 167, 173, 179, 186, 188, 191, 196, 199, 206, 210, 218, 220, 222, 233, 238, 241, 247, 269, 279, 295, 310, 317, 330, 333, 407, 422, 427, 441, 466, 471, 487, 493, 509, 536, 794, 799], "q = (0, 0, 1/2)": [53, 53, 63, 63, 76, 76, 80, 80, 91, 91, 94, 94, 105, 105, 113, 113, 128, 128, 142, 142, 147, 147, 156, 156, 162, 162, 175, 175, 188, 188, 198, 198, 210, 210, 220, 220, 233, 233, 248, 248, 270, 270, 287, 287, 302, 302, 335, 335, 416, 416, 447, 447, 457, 457, 486, 486, 503, 503, 810, 810], "q = (1/2, 1/2, 1/2)": [54, 58, 61, 67, 68, 72, 73, 78, 87, 89, 96, 101, 106, 108, 111, 114, 119, 133, 143, 144, 147, 148, 154, 156, 160, 168, 177, 183, 188, 191, 193, 202, 203, 212, 216, 221, 229, 231, 237, 251, 255, 271, 290, 297, 301, 317, 320, 338, 413, 426, 440, 450, 456, 464, 486, 488, 498, 503, 810, 810], "q = (1, 0, 1/2)": [56, 56, 60, 60, 74, 74, 77, 77, 84, 84, 99, 99, 105, 105, 111, 111, 125, 125, 139, 139, 149, 149, 161, 161, 164, 164, 180, 180, 192, 192, 201, 201, 209, 209, 217, 217, 224, 224, 241, 241, 257, 257, 293, 293, 310, 310, 337, 337, 419, 419, 443, 443, 461, 461, 486, 486, 501, 501, 809, 809], "q = (1, 0, 0)": [56, 65, 67, 70, 75, 78, 79, 82, 83, 89, 90, 99, 104, 109, 111, 113, 116, 126, 130, 141, 142, 154, 158, 162, 164, 173, 178, 182, 185, 188, 197, 203, 203, 209, 217, 223, 233, 233, 238, 241, 246, 269, 270, 292, 315, 322, 324, 332, 407, 422, 434, 437, 467, 472, 493, 496, 515, 520, 795, 799]}, "dispersion_cm-1": {"(ζ, 0, 0)": {"ζ = 0": [0, 0, 0, 58, 72, 78, 83, 86, 88, 92, 95, 97, 105, 111, 117, 120, 125, 126, 132, 142, 147, 151, 153, 163, 171, 177, 186, 186, 192, 193, 195, 198, 207, 209, 213, 214, 216, 234, 238, 241, 246, 258, 275, 306, 310, 312, 337, 343, 406, 407, 426, 442, 469, 478, 488, 493, 511, 527, 793, 799], "ζ = 1/2*": [42, 42, 57, 62, 70, 73, 76, 81, 86, 92, 96, 100, 106, 109, 115, 117, 122, 122, 131, 135, 150, 151, 157, 160, 167, 177, 184, 184, 187, 187, 197, 198, 208, 213, 213, 219, 222, 236, 237, 244, 249, 262, 266, 303, 314, 314, 333, 336, 410, 418, 425, 430, 474, 482, 488, 500, 504, 524, 794, 799], "ζ = 1": [56, 65, 67, 70, 75, 78, 79, 82, 83, 89, 90, 99, 104, 109, 111, 113, 116, 126, 130, 141, 142, 154, 158, 162, 164, 173, 178, 182, 185, 188, 197, 203, 203, 209, 217, 223, 233, 233, 238, 241, 246, 269, 270, 292, 315, 322, 324, 332, 407, 422, 434, 437, 467, 472, 493, 496, 515, 520, 795, 799]}, "(0, ζ, 0)": {"ζ = 0": [0, 0, 0, 58, 71, 76, 83, 86, 86, 93, 93, 95, 100, 116, 118, 119, 125, 132, 134, 142, 147, 151, 154, 156, 167, 171, 177, 191, 191, 193, 195, 201, 201, 210, 212, 216, 220, 233, 236, 242, 253, 274, 277, 295, 307, 312, 319, 343, 405, 409, 426, 446, 468, 487, 488, 491, 513, 530, 793, 799], "ζ = 1/2*": [37, 41, 59, 66, 72, 76, 79, 83, 84, 90, 91, 98, 106, 107, 111, 117, 121, 129, 133, 138, 147, 154, 156, 160, 164, 168, 177, 184, 189, 194, 196, 203, 207, 210, 217, 220, 226, 230, 236, 242, 249, 269, 278, 291, 309, 314, 324, 339, 410, 418, 425, 432, 473, 483, 489, 496, 513, 524, 794, 799], "ζ = 1": [56, 65, 67, 70, 75, 78, 79, 82, 83, 89, 90, 99, 104, 109, 111, 113, 116, 126, 130, 141, 142, 154, 158, 162, 164, 173, 178, 182, 185, 188, 197, 203, 203, 209, 217, 223, 233, 233, 238, 241, 246, 269, 270, 292, 315, 322, 324, 332, 407, 422, 434, 437, 467, 472, 493, 496, 515, 520, 795, 799]}, "(0, 0, ζ)": {"ζ = 0": [0, 0, 0, 58, 72, 81, 83, 86, 88, 92, 95, 97, 100, 105, 117, 118, 125, 126, 132, 142, 147, 151, 153, 154, 171, 171, 179, 186, 191, 195, 198, 198, 207, 210, 213, 214, 218, 234, 238, 241, 252, 275, 277, 306, 312, 317, 334, 343, 407, 407, 426, 442, 469, 483, 488, 489, 493, 517, 793, 821], "ζ = 1/4*": [30, 34, 62, 63, 74, 75, 82, 85, 88, 90, 91, 99, 103, 106, 110, 112, 123, 131, 132, 141, 146, 150, 154, 156, 170, 171, 178, 181, 188, 189, 196, 200, 210, 211, 215, 219, 223, 234, 242, 245, 257, 274, 279, 300, 309, 310, 335, 339, 410, 415, 433, 438, 468, 476, 485, 487, 496, 512, 799, 818], "ζ = 1/2": [53, 53, 63, 63, 76, 76, 80, 80, 91, 91, 94, 94, 105, 105, 113, 113, 128, 128, 142, 142, 147, 147, 156, 156, 162, 162, 175, 175, 188, 188, 198, 198, 210, 210, 220, 220, 233, 233, 248, 248, 270, 270, 287, 287, 302, 302, 335, 335, 416, 416, 447, 447, 457, 457, 486, 486, 503, 503, 810, 810]}}, "density_of_states": {"bin_width_cm-1": 50, "percent_of_modes": [2, 18, 16, 17, 15, 6, 7, 0, 7, 7, 3, 0, 0, 0, 0, 1, 2]}, "mean_frequency_cm-1": 239, "mean_frequency_by_element_cm-1": {"Ba": 99, "Sn": 223, "O": 463, "F": 252}, "debye_temperature_of_the_mean_frequency_K": 459, "widest_gap_cm-1": 257, "branch_groups": [{"branches": 48, "range_cm-1": [0, 343], "kinetic_energy_percent": {"F": 60, "Ba": 25, "Sn": 10}}, {"branches": 10, "range_cm-1": [405, 536], "kinetic_energy_percent": {"F": 73, "O": 17, "Sn": 10}}, {"branches": 2, "range_cm-1": [793, 831], "kinetic_energy_percent": {"O": 91}}], "zero_point_energy_meV_per_atom": 44.5, "vibrational_free_energy_meV_per_atom": {"50 K": 44, "100 K": 41, "200 K": 25, "298 K": 0, "600 K": -118, "1000 K": -333}, "vibrational_entropy_J_per_K_mol_atoms": {"50 K": 3.0, "100 K": 9.4, "200 K": 20.6, "298 K": 28.9, "600 K": 45.0, "1000 K": 57.4}, "isochoric_heat_capacity_J_per_K_mol_atoms": {"50 K": 6.0, "100 K": 12.8, "200 K": 19.2, "298 K": 21.7, "600 K": 24.0, "1000 K": 24.6}, "isochoric_specific_heat_at_298_K_J_per_g_K": 0.415, "mean_on_site_force_constant_N_per_m": {"Ba": 97, "Sn": 534, "O": 263, "F": 89}, "rms_displacement_along_one_axis_at_298_K_Å": {"Ba": 0.096, "Sn": 0.08, "O": 0.116, "F": 0.125}, "rms_displacement_along_one_axis_at_0_K_Å": {"Ba": 0.038, "Sn": 0.033, "O": 0.062, "F": 0.068}, "rms_displacement_by_axis_at_298_K_Å": {"Ba": {"a": 0.097, "b": 0.095, "c": 0.091}, "Sn": {"a": 0.08, "b": 0.082, "c": 0.068}, "O": {"a": 0.132, "b": 0.1, "c": 0.072}, "F": {"a": 0.125, "b": 0.125, "c": 0.122}}}, "ground_state": {"method": "r²SCAN", "program": "dft", "energy_above_hull_meV_per_atom": 4, "magnetic_order": "none"}, "notes_on_the_results": {"notes": ["The zone's boundary is listed only where a wave doubles the cell. The softest mode there has 45% of its kinetic energy on Ba, 31% on Sn and 19% on F. O moves furthest."]}, "run_times": {"this_property": ["r²SCAN single point, 61 runs (20 atoms, 32 k-points): 14 to 37 s each on 4 vCPUs, summing to 21 min.", "r²SCAN single point, 210 runs (40 atoms, 16 k-points): 11 to 27 s each on 16 vCPUs, summing to 54 min.", "r²SCAN DFPT permittivity and Born charges with their ground state (20 atoms, 32 k-points, further k-points of its own for the field's response): 22 s on 16 vCPUs (AMD EPYC).", "phonopy, phonon spectrum and thermal properties from given force constants (20 atoms): 6 s on 4 vCPUs (AMD EPYC).", "phonopy, phonon density of states from given force constants (20 atoms): 3 s on 4 vCPUs (AMD EPYC).", "phonopy, phonon dispersion from given force constants (20 atoms): 2 s on 4 vCPUs (AMD EPYC).", "Together these used 16 vCPU-hours."]}}